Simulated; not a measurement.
{"capacitor": "A film of wurtzite Al₀.₆₇Sc₀.₃₃N (0001), 8 cation planes thick, at the polar bulk's lattice, between Ti-ended TiN(111) electrodes, polarised upwards, with one N moved from the film's outermost layer into the electrode at the bottom face", "model": "It's a periodic stack at 0 K, which starts as one domain with abrupt, coherent interfaces, though the search may move their outermost anions. One slab of the electrode joins the film's top to the next image's bottom, which shorts the capacitor. The cell's area is 55.3 Å², each plane has 6 of the film's cations, and the electrodes are strained onto it. The alloy is one ordered arrangement, with the same composition in every layer, and its rarer cations in zigzag chains of neighbours across the film, so its gap can differ from a random alloy's. Unless a change is named, the film starts stoichiometric, in whole bilayers. Polarisation is counted from the flat, layered form's, so it points to the metal-polar face.", "method": "Plane-wave PAW DFT in VASP 6.6.1 at 520 eV, with 3 irreducible k-points, Gaussian smearing of 0.15 eV and no spin. For each face the learned potential PET-MAD proposed structures, from a basin-hopping search of the registry and the outermost atoms' places, at one orientation of the electrode. Where it found several low ones, they were ranked by three DFT steps each, in a film of 6 cation planes whose middle was held as in the bulk. The whole stack's atoms and its third cell vector were then relaxed in r²SCAN+rVV10, with PET-MAD proposing the steps. Every other method is a single point on that structure. In that relaxed stack PET-MAD tried 6 anions to take and 24 places for the atom. After three DFT steps its best starts had 0.00 eV, 0.08 eV and 0.05 eV over the one that was relaxed in r²SCAN+rVV10, as a neutral cell. The defect repeats every 55 Å² (1.8×10¹⁴ cm⁻²), with its nearest image 5.6 Å away. A defect can trade electrons with the electrodes, and a charged one is then a sheet of charge, which can cost more than a dilute one would. No atom enters or leaves the cell. Where atoms took each other's sites, the defect is given where it ended. The emptied site is carried with the cation planes beside it. The bands' shifts are those of the electrostatic potential at the cations. A barrier is the distance from the Fermi level to the film's band edge, extrapolated to its outermost cations along the straight line of the electrostatic potential at its middle's atoms, whose slope is the field. In a polar (001) fluorite that line is fitted with a tail from each face, which falls to 31% a plane, so its field is the one that the middle would have without the faces' distortions. r²SCAN+rVV10's edges are those of a crystal that repeats the film's middle, on a Γ-centred mesh and without spin–orbit coupling. A layer's offset is null where it lacks a fifth or more of the bulk's anions.", "known_errors": "These energies have no measured values to be checked against. Faces of nearly the same energy can have very different barriers, and the search can miss a lower one. Between HfO₂, Hf₀.₅Zr₀.₅O₂ and ZrO₂ on one electrode, beyond the usual shift between those films, 30% of the barriers differed by over 0.25 eV (14% of their mean), and the worst by 2.5 eV, which can reverse the change on switching. So such a difference may come from the face that was found, and not from the film or electrode.", "numerical_checks": "The relaxation took 4 DFT points, and left a largest force of 0.028 eV/Å. A single point with spin kept some moments, but changed the energy by under 0.005 eV a cell, which is too little to tell whether the stack is magnetic.", "doubts": ["The electrode is strained by up to 5.6%."], "the_film's_bulk": {"lattice": "stress-free", "atoms_in_its_cell": 12, "that_cell's_r²SCAN+rVV10_edges_A": [5.636, 5.657, 4.96], "angles_deg": [90.0, 90.0, 119.9], "gaps_eV": {"r²SCAN+rVV10": 3.28, "PBEsol": 2.8, "LDA": 2.75, "RPBE": 2.94, "TASK": 3.93, "HSE06": 4.2}, "the_polar_phase's_r²SCAN+rVV10_polarisation_across_the_film_uC_per_cm2": 106.3, "its_PBEsol_optical_permittivity": 5.7}, "the_electrodes": {"crystal": "rock-salt TiN", "face": "Ti-ended TiN(111)", "r²SCAN+rVV10_bulk_a_b_c_A": [4.222, 4.222, 4.222], "principal_strains_to_fit_the_film_percent": [-5.1, -5.6], "atomic_planes": 7, "atoms_in_its_first_plane": {"Ti": 8}}, "energy_to_make_it_eV": {"r²SCAN+rVV10": 8.64, "PBEsol": 8.17, "LDA": 8.42, "RPBE": 7.87, "the_methods_agree_in_sign": "yes", "PBEsol_on_a_finer_k-mesh": 8.21}, "without_the_defect": {"outcome": "It stays polar, with 106% of the bulk's polarisation across its middle.", "r²SCAN+rVV10_barriers_at_the_bottom_and_top_eV": {"for_electrons": [0.73, 1.78], "for_holes": [2.67, 1.62]}, "r²SCAN+rVV10_upward_field_MV_per_cm": 6.0}, "r²SCAN+rVV10_surroundings": {"the_emptied_site": {"height_above_the_bottom_cation_plane_A": -0.2, "its_nearest_atoms_before_A": "Al 1.86; Al 1.87; Sc 2.08; Ti 2.21; Sc 2.56; N 2.92; N 2.92", "and_after_A": "Al 1.73; Al 1.78; Sc 2.02; Ti 2.20; Sc 2.66; N 2.84; N 2.85"}, "the_moved_or_added_atom": {"height_above_the_bottom_cation_plane_A": -5.58, "its_nearest_atoms_A": "N 1.30; Ti 1.89; Ti 1.89; Ti 1.91; N 2.59; N 2.62; N 2.62; Ti 2.70", "Bader_charge_e": -0.97, "depth_past_the_electrode's_first_plane_of_metal_A": 3.18}, "electrons_that_the_electrode's_own_atoms_gain_at_the_bottom_and_top_by_Bader": [-0.36, -0.54], "cation_planes_from_the_bottom": {"height_A": [0.0, 2.49, 4.98, 7.48, 9.98, 12.48, 14.97, 17.48], "cations'_offset_above_their_layer's_anions_A": [0.65, 0.54, 0.53, 0.54, 0.54, 0.54, 0.53, 0.57], "that_offset_in_the_bulk_A": [0.5, 0.5, 0.5, 0.5, 0.5, 0.5, 0.5, 0.5], "states_at_the_Fermi_level_per_eV_and_cation": [0.085, 0.011, 0.0016, 0.00025, 0.00023, 0.00093, 0.0068, 0.026], "cations'_mean_Bader_charge_e": [1.8, 2.22, 2.23, 2.23, 2.23, 2.23, 2.22, 1.74], "that_offset_without_the_defect_A": [0.63, 0.53, 0.53, 0.54, 0.54, 0.54, 0.53, 0.56], "the_defect's_shift_of_the_bands_against_the_Fermi_level_eV": [0.09, -0.06, -0.07, -0.03, -0.01, -0.02, -0.02, 0.01]}}, "r²SCAN+rVV10_structure": {"formula": "Sc16N72Al32Ti32", "cell_A": [[5.636, 0.0, 0.0], [0.0, 9.81, 0.0], [0.106, -4.877, 30.133]], "only_these_atoms_are_printed": "those within 4.5 Å of the defect", "the_emptied_site_x_y_z_A": [4.77, 4.91, -0.2], "atoms_x_y_z_A": "N 3.22 5.69 -8.92; N 1.76 8.18 -8.91; N 4.60 8.16 -8.90; Ti 4.64 6.49 -7.75; Ti 1.73 6.50 -7.73; Ti 3.17 9.04 -7.71; Ti 3.20 4.11 -7.53; Ti 0.37 8.95 -7.49; N 3.19 7.34 -6.87; N 4.58 4.94 -6.24; N 1.79 9.76 -6.23; N 1.79 4.94 -6.23; N 4.58 9.77 -6.22; N 0.37 7.35 -6.22; N 3.18 7.38 -5.58; Ti 0.37 5.75 -4.96; Ti 4.60 3.26 -4.93; Ti 1.78 3.25 -4.93; Ti 3.18 0.79 -4.92; Ti 0.37 0.82 -4.91; Ti 3.19 5.66 -4.75; Ti 4.64 8.22 -4.71; Ti 1.73 8.23 -4.70; N 0.36 4.08 -3.70; N 3.18 4.06 -3.63; N 1.76 6.52 -3.59; N 4.64 6.53 -3.57; N 3.17 9.00 -3.52; N 0.37 9.09 -3.52; Ti 0.36 2.44 -2.49; Ti 1.72 4.88 -2.42; Ti 3.21 2.52 -2.42; Ti 4.57 0.06 -2.41; Ti 4.62 4.88 -2.40; Ti 0.38 7.39 -2.39; Ti 3.20 7.27 -2.35; Ti 1.79 0.04 -2.33; N 1.75 3.10 -0.83; N 4.56 1.67 -0.82; N 4.53 8.20 -0.81; N 1.75 6.69 -0.75; Al 5.52 3.30 -0.11; Al 5.50 6.48 -0.08; Sc 2.76 4.90 0.01; Al 2.80 1.67 0.02; Al 2.77 8.16 0.05; N 0.09 3.12 1.78; N 0.07 6.69 1.80; N 2.93 1.84 1.86; N 2.91 7.99 1.89; N 2.67 4.91 2.17; Sc 4.77 4.90 2.46; Al 1.85 3.23 2.51; Al 1.84 6.59 2.52; Al 4.68 1.72 2.54; Al 4.67 8.10 2.54"}, "run_times": ["r²SCAN+rVV10 relaxation of the film's bulk crystal in VASP (12 atoms): 1,844 s on 32 vCPUs (AMD EPYC).", "r²SCAN+rVV10, PBEsol, LDA, RPBE, TASK band edges of the film's bulk crystal in VASP (12 atoms): 82 s on 32 vCPUs (Intel Xeon).", "HSE06 band edges of the film's bulk crystal in VASP (12 atoms): 927 s on 32 vCPUs (AMD EPYC).", "r²SCAN+rVV10 Berry phases and PBEsol optical permittivity of the film's bulk crystal in VASP (12 atoms): 672 s on 32 vCPUs (AMD EPYC).", "r²SCAN+rVV10 relaxation of an electrode's bulk crystal in VASP (8 atoms): 752 s on 16 vCPUs (AMD EPYC).", "search for an interface's structure with the learned potential PET-MAD, 2 runs (104 atoms): 495 to 572 s each on 32 vCPUs (AMD EPYC, Intel Xeon).", "first relaxation of a capacitor with the learned potential PET-MAD, 5 runs (128 to 152 atoms): 16 to 29 s each on 8 vCPUs (AMD EPYC).", "r²SCAN+rVV10 relaxation of a capacitor in VASP, with steps from PET-MAD, 9 runs (128 to 152 atoms): 1,298 to 5,918 s each on 32 vCPUs (AMD EPYC, Intel Xeon).", "search for a defect's site with the learned potential PET-MAD (152 atoms): 253 s on 32 vCPUs (Intel Xeon).", "r²SCAN+rVV10 single point of a capacitor in VASP, with Bader charges by critic2, 2 runs (152 atoms): 1,287 to 1,356 s each on 32 vCPUs (AMD EPYC, Intel Xeon).", "PBEsol, LDA, RPBE single points of a capacitor in VASP, 2 runs (152 atoms): 909 to 1,469 s each on 32 vCPUs (AMD EPYC, Intel Xeon).", "PBEsol single point of a capacitor in VASP, 2 runs (152 atoms): 941 to 1,039 s each on 32 vCPUs (AMD EPYC, Intel Xeon).", "r²SCAN+rVV10 single point of a capacitor with spin in VASP, 2 runs (152 atoms): 2,664 to 3,059 s each on 32 vCPUs (AMD EPYC).", "TASK single point of a capacitor in VASP (152 atoms): 976 s on 32 vCPUs (AMD EPYC).", "r²SCAN+rVV10 band edges and Berry phase of a crystal that repeats the film's middle in VASP (12 atoms): 92 s on 32 vCPUs (AMD EPYC)."]}